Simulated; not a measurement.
{"series": "Selective deposition: Ru(dmbd)(CO)₃ [tricarbonyl(2,3-dimethylbutadiene)ruthenium] on a layer of hexyne [3-hexyne] on each surface", "what_changes": "the surface", "about": "These values are gathered from the members' own records, and the series may have further members that aren't given here. A pair of members is compared in the methods that have both. The methods disagree on it if two put it in opposite orders, each by more than any stated margin, and it's otherwise too close to tell if one is within that margin. Signs are counted likewise. A percentage is null where the mean size is within the margin. Agreement between methods doesn't show that they're right.", "quantities": [{"quantity": "the whole precursor's adsorption energy on the full layer, in eV", "methods_and_checks": ["Plane-wave PAW DFT on slabs in the DFT code. Learned potentials proposed the structures, r²SCAN+rVV10 converged them, and any other method is a single point on those. Energies have no zero-point terms. Each member has the fastest of its searched reactions, by transition-state theory at 250 °C and 10 Pa, so the sort can change along the series. A product can fall back until its by-product leaves, or until a further step uses it up, which is assumed to take a second. An H atom that splits off an arriving molecule on a metal is assumed not to return. The layer is one packing in a small periodic cell, on an ideal slab, and a missing molecule repeats in every cell. A real layer has a range of gaps, and boundaries and dirt, and can spread aside to make room. A co-reactant can also change it, as by hydrolysing a silane's remaining ligands. So these numbers don't say whether a real film grows. No barrier in a layer has been checked against a measurement. Forty cases on layers were searched again, from another seed and with twice the effort. In r²SCAN+rVV10, 76 bound states moved by 0.06 eV on average (5% of the binding), and three were lower by 0.2 to 0.9 eV. 126 reactions' tops moved by 0.15 eV (13% of their mean distance from the gas's level): 12 were lower by 0.2 to 1.3 eV, and 14 higher by 0.2 to 1.0. So the fastest rate at 250 °C moved over a hundredfold on 17 of 75 faces. Both searches share their potentials and their rules for sites, and can miss the same path. These are calculated steps on ideal slabs, and no forecast of whether or where a film grows, even where the methods agree. A rule that we built on such steps called 22 of 50 published cases of selective deposition rightly (44%), where always saying “no selectivity” gets 25."], "members": [{"member": "bare Cu(111)", "r²SCAN+rVV10": -0.63, "rev-vdW-DF2": -0.52, "optB88-vdW": -0.77}, {"member": "bare Ru(0001)", "r²SCAN+rVV10": -0.5, "rev-vdW-DF2": -0.37, "optB88-vdW": -0.57}]}, {"quantity": "the energy of the fastest reaction's top on the full layer, from the reactants, in eV", "methods_and_checks": ["Plane-wave PAW DFT on slabs in the DFT code. Learned potentials proposed the structures, r²SCAN+rVV10 converged them, and any other method is a single point on those. Energies have no zero-point terms. Each member has the fastest of its searched reactions, by transition-state theory at 250 °C and 10 Pa, so the sort can change along the series. A product can fall back until its by-product leaves, or until a further step uses it up, which is assumed to take a second. An H atom that splits off an arriving molecule on a metal is assumed not to return. The layer is one packing in a small periodic cell, on an ideal slab, and a missing molecule repeats in every cell. A real layer has a range of gaps, and boundaries and dirt, and can spread aside to make room. A co-reactant can also change it, as by hydrolysing a silane's remaining ligands. So these numbers don't say whether a real film grows. No barrier in a layer has been checked against a measurement. Forty cases on layers were searched again, from another seed and with twice the effort. In r²SCAN+rVV10, 76 bound states moved by 0.06 eV on average (5% of the binding), and three were lower by 0.2 to 0.9 eV. 126 reactions' tops moved by 0.15 eV (13% of their mean distance from the gas's level): 12 were lower by 0.2 to 1.3 eV, and 14 higher by 0.2 to 1.0. So the fastest rate at 250 °C moved over a hundredfold on 17 of 75 faces. Both searches share their potentials and their rules for sites, and can miss the same path. These are calculated steps on ideal slabs, and no forecast of whether or where a film grows, even where the methods agree. A rule that we built on such steps called 22 of 50 published cases of selective deposition rightly (44%), where always saying “no selectivity” gets 25."], "members": [{"member": "bare Cu(111)", "note": "Ru(dmbd)(CO)₃ → Ru(dmbd)(CO)₂* + CO*.", "r²SCAN+rVV10": 1.23, "rev-vdW-DF2": 1.35, "optB88-vdW": 0.99}, {"member": "bare Ru(0001)", "note": "Ru(dmbd)(CO)₃ → Ru(dmbd)(CO)₂* + CO*.", "r²SCAN+rVV10": 1.4, "rev-vdW-DF2": 1.59, "optB88-vdW": 1.25}]}, {"quantity": "the whole precursor's adsorption energy on the layer with one molecule missing, in eV", "methods_and_checks": ["Plane-wave PAW DFT on slabs in the DFT code. Learned potentials proposed the structures, r²SCAN+rVV10 converged them, and any other method is a single point on those. Energies have no zero-point terms. Each member has the fastest of its searched reactions, by transition-state theory at 250 °C and 10 Pa, so the sort can change along the series. A product can fall back until its by-product leaves, or until a further step uses it up, which is assumed to take a second. An H atom that splits off an arriving molecule on a metal is assumed not to return. The layer is one packing in a small periodic cell, on an ideal slab, and a missing molecule repeats in every cell. A real layer has a range of gaps, and boundaries and dirt, and can spread aside to make room. A co-reactant can also change it, as by hydrolysing a silane's remaining ligands. So these numbers don't say whether a real film grows. No barrier in a layer has been checked against a measurement. Forty cases on layers were searched again, from another seed and with twice the effort. In r²SCAN+rVV10, 76 bound states moved by 0.06 eV on average (5% of the binding), and three were lower by 0.2 to 0.9 eV. 126 reactions' tops moved by 0.15 eV (13% of their mean distance from the gas's level): 12 were lower by 0.2 to 1.3 eV, and 14 higher by 0.2 to 1.0. So the fastest rate at 250 °C moved over a hundredfold on 17 of 75 faces. Both searches share their potentials and their rules for sites, and can miss the same path. These are calculated steps on ideal slabs, and no forecast of whether or where a film grows, even where the methods agree. A rule that we built on such steps called 22 of 50 published cases of selective deposition rightly (44%), where always saying “no selectivity” gets 25."], "members": [{"member": "bare Cu(111)", "r²SCAN+rVV10": -0.88, "rev-vdW-DF2": -0.73, "optB88-vdW": -1.02}, {"member": "bare Ru(0001)", "r²SCAN+rVV10": -0.55, "rev-vdW-DF2": -0.46, "optB88-vdW": -0.67}]}, {"quantity": "the energy of the fastest reaction's top on the layer with one molecule missing, from the reactants, in eV", "methods_and_checks": ["Plane-wave PAW DFT on slabs in the DFT code. Learned potentials proposed the structures, r²SCAN+rVV10 converged them, and any other method is a single point on those. Energies have no zero-point terms. Each member has the fastest of its searched reactions, by transition-state theory at 250 °C and 10 Pa, so the sort can change along the series. A product can fall back until its by-product leaves, or until a further step uses it up, which is assumed to take a second. An H atom that splits off an arriving molecule on a metal is assumed not to return. The layer is one packing in a small periodic cell, on an ideal slab, and a missing molecule repeats in every cell. A real layer has a range of gaps, and boundaries and dirt, and can spread aside to make room. A co-reactant can also change it, as by hydrolysing a silane's remaining ligands. So these numbers don't say whether a real film grows. No barrier in a layer has been checked against a measurement. Forty cases on layers were searched again, from another seed and with twice the effort. In r²SCAN+rVV10, 76 bound states moved by 0.06 eV on average (5% of the binding), and three were lower by 0.2 to 0.9 eV. 126 reactions' tops moved by 0.15 eV (13% of their mean distance from the gas's level): 12 were lower by 0.2 to 1.3 eV, and 14 higher by 0.2 to 1.0. So the fastest rate at 250 °C moved over a hundredfold on 17 of 75 faces. Both searches share their potentials and their rules for sites, and can miss the same path. These are calculated steps on ideal slabs, and no forecast of whether or where a film grows, even where the methods agree. A rule that we built on such steps called 22 of 50 published cases of selective deposition rightly (44%), where always saying “no selectivity” gets 25."], "members": [{"member": "bare Cu(111)", "note": "Ru(dmbd)(CO)₃ → Ru(CO)₃* + dmbd*. Somewhere on its path inhibitors have moved across the face, with no barrier calculated for that.", "r²SCAN+rVV10": 0.26, "rev-vdW-DF2": 0.66, "optB88-vdW": 0.37}, {"member": "bare Ru(0001)", "note": "Ru(dmbd)(CO)₃ → C₉H₉O₃Ru* + H*, by C–H scission. Its product has a RuC₉H₉O₃ with no bond to the face or the layer. Whether that would stay wasn't calculated.", "r²SCAN+rVV10": 0.73, "rev-vdW-DF2": 1.0, "optB88-vdW": 0.85}]}]}